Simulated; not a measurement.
{"series": "Paramagnetic pairs with a vacancy of N in wurtzite GaN, at the charge +2", "what_changes": "its partner (a small v is a vacancy)", "about": "These values are gathered from the members' own records, and the series may have further members that aren't given here. A pair of members is compared in the methods that have both. The methods disagree on it if two put it in opposite orders, each by more than any stated margin, and it's otherwise too close to tell if one is within that margin. Signs are counted likewise. A percentage is null where the mean size is within the margin. Agreement between methods doesn't show that they're right.", "quantities": [{"quantity": "the principal hyperfine coupling of ⁶⁹Ga, for the shell and along the axis where it's largest in HSE06, in MHz", "methods_and_checks": ["These are calculated by DFT in VASP, in HSE06, a dielectric-dependent PBE0, r²SCAN and PBEsol, all at HSE06's static structure, with no spin–orbit coupling. Even in the hybrids, a small isotropic part can be off by tens of per cent or more for that reason, as each record's tests on radicals show. Each cell has one k-point. For the same spin density a coupling goes as 1/S. Against measured couplings, HSE06's median error in size was 7% for nuclei other than transition-metal guests' own, which passed our check, and 39% for those, which missed it: d³ and d⁵ ions were too small, and the d⁷ and d⁸ ions of Co, Ni and Cu too large."], "members": [{"member": "Fe_Ga, S = 2", "HSE06": 17.4, "DD-PBE0": 18.6, "r²SCAN": 19.2, "PBEsol": 22.8}, {"member": "In_Ga, S = 1/2", "HSE06": -56.1, "DD-PBE0": -52.4, "PBEsol": -30.6}, {"member": "Mn_Ga, S = 3/2", "note": "has opposed spins. In PBEsol this coupling differs between the one k-point and a mesh by 11% of the larger.", "HSE06": -41.7, "DD-PBE0": -41.4, "r²SCAN": -43.7, "PBEsol": -41.9}, {"member": "Sc_Ga, S = 1/2", "note": "In PBEsol this coupling differs between the one k-point and a mesh by 11% of the larger.", "HSE06": 73.8, "DD-PBE0": 76.6, "PBEsol": 107.0}, {"member": "v_Ga, S = 1", "HSE06": -54.2, "DD-PBE0": -51.7, "r²SCAN": -54.6, "PBEsol": -44.8}]}, {"quantity": "the principal hyperfine coupling of ¹⁴N, for the shell and along the axis where it's largest in HSE06, in MHz", "methods_and_checks": ["These are calculated by DFT in VASP, in HSE06, a dielectric-dependent PBE0, r²SCAN and PBEsol, all at HSE06's static structure, with no spin–orbit coupling. Even in the hybrids, a small isotropic part can be off by tens of per cent or more for that reason, as each record's tests on radicals show. Each cell has one k-point. For the same spin density a coupling goes as 1/S. Against measured couplings, HSE06's median error in size was 7% for nuclei other than transition-metal guests' own, which passed our check, and 39% for those, which missed it: d³ and d⁵ ions were too small, and the d⁷ and d⁸ ions of Co, Ni and Cu too large."], "members": [{"member": "Fe_Ga, S = 2", "HSE06": 4.81, "DD-PBE0": 4.85, "r²SCAN": 6.76, "PBEsol": 4.65}, {"member": "In_Ga, S = 1/2", "note": "In PBEsol this coupling differs between the one k-point and a mesh by 20% of the larger.", "HSE06": 10.4, "DD-PBE0": 10.1, "r²SCAN": 11.3, "PBEsol": 9.08}, {"member": "Mn_Ga, S = 3/2", "note": "has opposed spins", "HSE06": -9.94, "DD-PBE0": -8.79, "r²SCAN": -7.23, "PBEsol": -6.07}, {"member": "Sc_Ga, S = 1/2", "note": "In PBEsol this coupling differs between the one k-point and a mesh by 26% of the larger.", "HSE06": 9.36, "DD-PBE0": 9.29, "r²SCAN": 10.9, "PBEsol": 9.21}, {"member": "v_Ga, S = 1", "HSE06": 55.8, "DD-PBE0": 52.8, "r²SCAN": 64.8, "PBEsol": 40.8}], "agreement": {"margin": 1.0, "all methods": {"on_each_member's_sign": {"agree": 5, "disagree": 0}, "on_each_pair's_order": {"agree": 9, "disagree": 0, "too_close_to_tell": 1}}, "DD-PBE0 against HSE06": {"on_each_member's_sign": {"agree": 5, "disagree": 0}, "on_each_pair's_order": {"agree": 9, "disagree": 0, "too_close_to_tell": 1}, "mean_difference": -0.436, "mean_absolute_difference_as_percent_of_the_mean_size": 5.0, "mean_absolute_difference_in_changes_between_members_as_percent_of_their_mean_size": 6.3}, "r²SCAN against HSE06": {"on_each_member's_sign": {"agree": 5, "disagree": 0}, "on_each_pair's_order": {"agree": 9, "disagree": 0, "too_close_to_tell": 1}, "mean_difference": 3.22, "mean_absolute_difference_as_percent_of_the_mean_size": 17.8, "mean_absolute_difference_in_changes_between_members_as_percent_of_their_mean_size": 12.7}, "PBEsol against HSE06": {"on_each_member's_sign": {"agree": 5, "disagree": 0}, "on_each_pair's_order": {"agree": 9, "disagree": 0, "too_close_to_tell": 1}, "mean_difference": -2.55, "mean_absolute_difference_as_percent_of_the_mean_size": 22.7, "mean_absolute_difference_in_changes_between_members_as_percent_of_their_mean_size": 28.4}}}]}